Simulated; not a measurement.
{"property": "local vibrational modes of a defect", "host": "monoclinic HfO₂", "formula": "HfO2", "defect": "Si on a site of Hf paired with an interstitial F", "symbol": "Si_Hf–F_i", "charge": "-1", "space_group_of_the_host": "P2_1/c", "series": ["Local modes of Si on a site of Hf paired with another defect, in monoclinic HfO₂", "Local modes of Si_Hf–F_i in monoclinic HfO₂, by charge", "Local modes of Si_Hf–F_i(-1) across hosts"], "method": "Every value is calculated by DFT, and not measured, in the plane-wave PAW program VASP 6.6.1, and is in the meta-GGA r²SCAN unless it's under another method's name. The cell has 96 sites, on the lattice of r²SCAN in our DFT code, with one mean-value k-point, a cutoff of 500 eV and the PAW files F_GW_new, Hf_sv_GW, O_GW_new and Si. Its charge has a uniform background, and its forces no correction for that. Each run began with a rough one in PBEsol, from neutral atoms, whose mismatch in charge can set off a BRMIX warning there. The form and spin that it starts from were the lowest at this charge in HSE06, in a search of many sites, shapes and spins in our DFT code, on an earlier build, in which this charge is stable for some Fermi levels. That leaves out states whose carrier spreads into the host's bands. Such a search misses a lower form in about 4% of cases. r²SCAN relaxed that start, and moved each light atom (F#2 and Si#1) by ±0.02 Å along three axes. The other force constants began as the perfect supercell's in r²SCAN, with guessed springs for new bonds. Those that a local mode needs were then calculated, by further moves along it, until at least 95% of it lay along calculated moves. That analysis is by our own code. To compare methods, the screened hybrid HSE06 and the GGAs PBEsol and RPBE were each set to relax the defect in that cell, and to move it there along the highest of those modes, up to three (only the highest of a degenerate set), allowing for a small change in their shape. All keep that one lattice. Each method's own would change its values. There is no dispersion term, spin–orbit coupling, temperature or zero-point expansion of the lattice.", "lab_check": "For modes of heavier atoms, r²SCAN passed a check against 45 measured lines in semiconductors, with none in an oxide. It found no mode for one. Its harmonic values of the rest were 2.0% off on average and 9% at worst, and its changes between defects in one host were 8% off, with the right sign in 269 of the 270 that were over 3%. HSE06 was about 2% off, and PBEsol and RPBE 3 to 4% too low. Over both H and heavier atoms, 45 isotope shifts were 4.6% off. Most of the measured lines were read in abstracts, reviews and tables, and no mode in a gap of the host's bands was among them.", "known_error": "In 95 defects in oxides, nitrides and other crystals with wide gaps, a cell of about twice this size changed local modes by 0.5% on average and 2.6% at most, but for one that relaxed otherwise. A 2×2×2 k-mesh changed those of about 120 defects by 0.2% on average and 3% at most. Harder PAW files at 950 eV changed 115 defects' modes by 0.5% on average and 7% at most. Moving every atom changed three defects' by at most 0.2%. A mode near a band's edge can count as local in one cell and not in another, and one can be missed if it's weakly localised, above all in a gap, or if it lies mostly on a displaced neighbour. Under 1,000 cm⁻¹ HSE06's values, which come from its forces, are now and then rough. ", "definitions": "A local mode here lies outside the perfect crystal's phonon bands (over 1% above their top, or in a gap and 2.5% clear of them), and has at least 30% of its kinetic energy on the light atoms and their neighbours. The defect's other atoms may have modes of their own, which are given apart, and only where they were calculated and lie over 2% above the bands. The point group is that of the atoms within about 3 Å of the defect, to 0.05 Å. Modes that it makes degenerate are given as one, at their mean, since the cell's shape and its k-points can split them, and can lower the point group too. Wavenumbers are harmonic unless they're called anharmonic, and are for each element's commonest isotope. Whether a mode shows in infrared absorption or Raman scattering isn't calculated. A light atom's force constants and own wavenumbers are with every other atom held, along its three principal axes, and aren't lines of a spectrum. Its quartiles are those of the wavenumbers among which its kinetic energy along that axis is shared once all atoms move. Inside the host's bands these are rough, since they rest mostly on the perfect crystal's force constants, and are no sharp lines. A small v is a vacancy.", "structure_in_r²SCAN": {"shape": "One Si lies 0.90 Å from a 7-fold site of Hf, with 1 F at 1.53 Å, 3 O at 1.60 to 1.63 Å and 1 Hf at 2.80 Å. One F lies 0.64 Å from a 7-fold site of Hf, with 1 Si at 1.53 Å and 7 O at 2.24 to 2.61 Å. Those two atoms are 1.53 Å apart.", "point_group": "C1", "atoms_Å": {"Si#1": "0.000 0.000 0.000", "F#2": "-1.437 -0.389 -0.354", "O#3": "0.406 1.208 -0.964", "O#4": "1.002 -1.251 0.001", "O#5": "0.024 0.448 1.564", "O#6": "-1.602 -1.986 -1.914", "O#7": "-2.107 -2.062 1.082", "O#8": "-2.110 0.966 -2.119", "O#9": "-2.653 1.080 0.989", "Hf#10": "1.771 -0.762 2.036"}, "largest_force_left_eV/Å": 0.008}, "electrons_in_r²SCAN": {"net_spin_μB": 0, "least_gap_within_one_spin_at_the_k_point_eV": 4.69, "energies_of_other_net_spins_above_it_unrelaxed_eV": {"2 μB": 4.78}}, "top_of_the_host's_phonon_bands_in_r²SCAN": "820 cm⁻¹, from the force constants of a perfect cell of 144 sites. Those lack the long-range field of the longest longitudinal optical waves, which may lie higher, or in a gap. Without that field a gap among the optical bands can also close, and a mode in it then isn't listed.", "local_modes": [{"r²SCAN_wavenumber_cm⁻¹": 1083, "degeneracy": 1, "lies": "32% above the host's phonon bands", "motion": "It's shared by Si#1 and F#2.", "shares_of_its_kinetic_energy": {"Si#1": 0.46, "F#2": 0.37, "O#4": 0.13}, "moves_for_a_longest_of_1": {"Si#1": "0.88 0.00 0.25", "F#2": "-0.92 -0.29 -0.25", "O#3": "-0.06 -0.09 0.05", "O#4": "-0.42 0.50 0.03", "O#5": "-0.02 -0.07 -0.20", "O#6": "-0.02 0.09 0.09", "O#7": "-0.01 0.07 -0.07", "O#8": "-0.01 -0.05 0.06", "O#9": "0.01 -0.05 -0.05"}, "changes_of_bonds_with_those_moves": {"Si#1–F#2": 1.89, "F#2–O#6": -0.57, "F#2–O#7": -0.41, "F#2–O#8": -0.36, "F#2–O#9": -0.22, "F#2–O#3": 0.69, "F#2–O#5": 0.62, "F#2–O#4": 0.25, "Si#1–O#3": -0.18, "Si#1–O#4": -1.21, "Si#1–O#5": -0.46, "Si#1–Hf#10": -0.75}, "isotopes_in_r²SCAN": [{"change": "³⁰Si in place of ²⁸Si at Si#1", "wavenumber_cm⁻¹": 1066, "shift_cm⁻¹": -16.5}, {"change": "¹⁸O in place of ¹⁶O at O#4", "wavenumber_cm⁻¹": 1077, "shift_cm⁻¹": -5.7}], "by_method_cm⁻¹": {"r²SCAN": 1083, "HSE06": 1091, "PBEsol": 1055, "RPBE": 1063}, "methods'_range_as_%_of_their_mean": 3.4}, {"r²SCAN_wavenumber_cm⁻¹": 1038, "degeneracy": 1, "lies": "26% above the host's phonon bands", "motion": "It mainly stretches O#3–Si#1.", "shares_of_its_kinetic_energy": {"O#3": 0.42, "Si#1": 0.37, "O#4": 0.14, "F#2": 0.03}, "moves_for_a_longest_of_1": {"Si#1": "-0.11 -0.62 0.32", "F#2": "0.22 0.05 0.07", "O#3": "0.29 0.75 -0.60", "O#4": "-0.35 0.46 0.04", "O#5": "0.01 -0.04 -0.13", "O#8": "0.04 0.04 -0.02"}, "changes_of_bonds_with_those_moves": {"Si#1–F#2": -0.42, "F#2–O#6": 0.13, "F#2–O#8": 0.12, "F#2–O#3": 0.66, "F#2–O#5": -0.3, "F#2–O#4": -0.67, "Si#1–O#3": 1.69, "Si#1–O#4": -0.99, "Si#1–O#5": -0.27, "Si#1–Hf#10": -0.34}, "isotopes_in_r²SCAN": [{"change": "³⁰Si in place of ²⁸Si at Si#1", "wavenumber_cm⁻¹": 1025, "shift_cm⁻¹": -12.7}, {"change": "¹⁸O in place of ¹⁶O at O#3", "wavenumber_cm⁻¹": 1018, "shift_cm⁻¹": -19.9}], "by_method_cm⁻¹": {"r²SCAN": 1038, "HSE06": 1047, "PBEsol": 1014, "RPBE": 1019}, "methods'_range_as_%_of_their_mean": 3.2}, {"r²SCAN_wavenumber_cm⁻¹": 969, "degeneracy": 1, "lies": "18% above the host's phonon bands", "shares_of_its_kinetic_energy": {"O#4": 0.42, "Si#1": 0.22, "O#3": 0.18, "F#2": 0.1, "O#5": 0.05}, "moves_for_a_longest_of_1": {"Si#1": "-0.05 0.26 0.48", "F#2": "-0.41 -0.12 -0.10", "O#3": "0.18 0.48 -0.40", "O#4": "0.61 -0.78 -0.09", "O#5": "-0.02 -0.10 -0.34", "O#9": "-0.03 -0.01 -0.04"}, "changes_of_bonds_with_those_moves": {"Si#1–F#2": 0.57, "F#2–O#6": -0.22, "F#2–O#7": -0.17, "F#2–O#8": -0.13, "F#2–O#3": 0.89, "F#2–O#4": 1.18, "Si#1–O#3": 0.76, "Si#1–O#4": 1.23, "Si#1–O#5": -0.89, "Si#1–Hf#10": -0.26}, "isotopes_in_r²SCAN": [{"change": "³⁰Si in place of ²⁸Si at Si#1", "wavenumber_cm⁻¹": 962, "shift_cm⁻¹": -6.7}, {"change": "¹⁸O in place of ¹⁶O at O#4", "wavenumber_cm⁻¹": 944, "shift_cm⁻¹": -24.9}], "by_method_cm⁻¹": {"r²SCAN": 969, "HSE06": 978, "PBEsol": 945, "RPBE": 953}, "methods'_range_as_%_of_their_mean": 3.5}, {"r²SCAN_wavenumber_cm⁻¹": 911, "degeneracy": 1, "lies": "11% above the host's phonon bands", "shares_of_its_kinetic_energy": {"O#5": 0.62, "Si#1": 0.14, "O#3": 0.1, "F#2": 0.07, "O#4": 0.05}, "moves_for_a_longest_of_1": {"Si#1": "0.12 -0.15 -0.30", "F#2": "-0.29 -0.09 -0.09", "O#3": "0.12 0.31 -0.23", "O#4": "0.17 -0.21 -0.03", "O#5": "-0.10 0.38 0.92"}, "changes_of_bonds_with_those_moves": {"Si#1–F#2": 0.32, "F#2–O#6": -0.18, "F#2–O#7": -0.12, "F#2–O#3": 0.59, "F#2–O#5": 1.02, "F#2–O#4": 0.48, "Si#1–O#3": 0.31, "Si#1–O#5": 1.31}, "isotopes_in_r²SCAN": [{"change": "³⁰Si in place of ²⁸Si at Si#1", "wavenumber_cm⁻¹": 906, "shift_cm⁻¹": -4.6}, {"change": "¹⁸O in place of ¹⁶O at O#5", "wavenumber_cm⁻¹": 878, "shift_cm⁻¹": -32.7}]}], "light_atoms_in_r²SCAN": [{"atom": "F#2", "neighbours_Å": {"Si#1": 1.53, "O#6": 2.238, "O#7": 2.305, "O#8": 2.325, "O#9": 2.333, "O#3": 2.514, "O#5": 2.552, "O#4": 2.611}, "principal_axes": [{"axis": "-0.92 -0.29 -0.26", "force_constant_eV/Å²": 46.7, "own_wavenumber_cm⁻¹": 817, "quartiles_cm⁻¹": [320, 910, 1080]}, {"axis": "-0.29 0.07 0.95", "force_constant_eV/Å²": 9.46, "own_wavenumber_cm⁻¹": 368, "quartiles_cm⁻¹": [240, 260, 420]}, {"axis": "0.26 -0.95 0.15", "force_constant_eV/Å²": 9.06, "own_wavenumber_cm⁻¹": 360, "quartiles_cm⁻¹": [230, 260, 400]}]}, {"atom": "Si#1", "neighbours_Å": {"F#2": 1.53, "O#3": 1.598, "O#4": 1.603, "O#5": 1.627, "Hf#10": 2.804}, "principal_axes": [{"axis": "-0.90 0.13 -0.43", "force_constant_eV/Å²": 63.5, "own_wavenumber_cm⁻¹": 786, "quartiles_cm⁻¹": [320, 660, 1080]}, {"axis": "-0.34 -0.81 0.48", "force_constant_eV/Å²": 52.9, "own_wavenumber_cm⁻¹": 717, "quartiles_cm⁻¹": [330, 520, 1040]}, {"axis": "-0.29 0.57 0.77", "force_constant_eV/Å²": 41.7, "own_wavenumber_cm⁻¹": 637, "quartiles_cm⁻¹": [340, 410, 910]}]}], "bonds_by_method_Å": {"Si#1–F#2": {"r²SCAN": 1.53, "HSE06": 1.528, "PBEsol": 1.541, "RPBE": 1.543}}, "host_crystal": {"primitive_cell_Å": ["5.1136 0.0000 -0.0068", "0.0000 5.1816 0.0000", "-0.8647 0.0000 5.2237"], "supercell_matrices": {"96 sites": [[0, 0, -2], [2, 0, 1], [-1, -2, 0]]}}, "run_times": ["r²SCAN relaxation, force constants and local modes, in VASP, in the small cell (97 atoms): 2,333 s on 32 vCPUs (AMD EPYC).", "HSE06 relaxation and displacements, in VASP, in the small cell (97 atoms): 6,068 s on 32 vCPUs (Intel Xeon).", "PBEsol relaxation and displacements, in VASP, in the small cell (97 atoms): 1,434 s on 16 vCPUs (AMD EPYC).", "RPBE relaxation and displacements, in VASP, in the small cell (97 atoms): 1,760 s on 16 vCPUs (AMD EPYC).", "r²SCAN single point at another spin, in VASP, in the small cell (97 atoms): 366 s on 32 vCPUs (AMD EPYC)."]}